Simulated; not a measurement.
{"material": "I4/mmm Sr₃Ti₂O₇(001) on P-4m2 Ga₂AsP(001) [zincblende (100)]", "family": "junctions of semiconductors and insulators", "design": {"substrate": "Ga2AsP", "film": "Sr3Ti2O7", "fit": 1}, "method": "One abrupt interface between two stoichiometric slabs in vacuum, at 0 K, with the film strained to the substrate. Indices are on the axes of each space group's standard setting. Each crystal was relaxed beforehand in r²SCAN+rVV10 in VASP. The learned potential PET-MAD ranked its faces and endings, and with D3 chose the arrangement, and but for magnetic metals and some other magnets set the film's thinning and inner displacements and each slab's far face, which DFT holds as they are. r²SCAN+rVV10 in our DFT code (PAW, 480 eV, dipole correction) relaxed up to 6 Å on each side of the interface, and the same atoms of each slab alone, for up to three pairs of endings. The values are those of the pair with the highest work of separation less the cost of its two cuts, which is the potential's less what the bare slabs gain in DFT. A further search with PET-MAD and D3 then tried Ga₂AsP(001) with endings that keep alternate atoms of a plane, as on a chessboard. Its best pair of endings was relaxed in the same way, with its next if that was within 0.5 J/m², unless the potential put them over 1.5 J/m² behind the first search's best. They're ranked against single points of the first search's leading pair on that build, whose relaxed bare film they use where they share it. In that ranking the cuts' costs are from the bare slabs' DFT energies. Any lead of under 0.4 J/m² then counts as a tie, as does one against a further pair that rests on the cost of a slab whose two faces are unlike. Band edges are those of the unstrained bulk crystals in HSE06, plus any spin–orbit shift, lined up by the atoms' potentials in each slab's middle, and followed to the interface along any field there. The spin–orbit shifts of Ga₂AsP and Sr₃Ti₂O₇ are from r²SCAN in VASP.", "check_against_measurements": {"summary": "The valence offsets were compared with published measurements on 103 pairs, whatever face was measured, and the conduction offsets on 40, many of them derived from measured gaps. They were 0.91 and 0.93 eV off (root mean square). Half of the valence offsets were within 0.38 eV, but 19 missed by over 1 eV, and the worst by 3.9 eV. Sorted afterwards, those with a face that is said to be made neutral by a partly filled plane, or with a warning of a field, did no better than predicting no change, and those with a gap of over 6 eV were about 1.2 eV off. The work and the dipole are unchecked. About a fifth of the library was added after this comparison: most of its magnets, ordered alloys and semimetals, every crystal of over 24 atoms, and those with Pr, Nd or a noble gas.", "properties": {"valence offset": {"bar": "missed, with a mean error in a change of 0.92 eV, against a bar of 0.35 and 1.76 for predicting no change", "least_change_taken_as_resolved": "0.95 eV"}, "conduction offset": {"bar": "missed, with a mean error in a change of 0.70 eV, against a bar of 0.35 and 1.42 for predicting no change", "least_change_taken_as_resolved": "0.95 eV"}}}, "known_limit": "Our DFT code often warns that a k-mesh, which is shifted off Γ, lacks the crystal's symmetry. For 107 bulk crystals with that warning, the HSE06 gaps were within 0.1 eV of VASP's. Its effect on the slabs is untested.", "warnings": ["Under this face, Ga₂AsP's ordered cell has planes with unlike shares of As and P, where a random alloy's are alike. So its bare levels and the values belong to this ordering and ending, and needn't be the alloy's.", "Ga₂AsP is a small ordered cell, which stands for a crystal whose mixed atoms are usually disordered. Its gap and band edges may differ from a random one's by a few tenths of an eV.", "Nothing tests how far the two crystals would react in time, or whether this interface could be grown. Other faces, endings or oxygen contents can give very different values."], "caution": "Some of these results are doubtful; see the notes after them.", "substrate": {"formula": "Ga2AsP", "space_group": "P-4m2", "lattice_lengths_A": [3.912, 3.912, 5.561], "face": "(001)", "cells_in_the_ending": 2, "outer_planes_before_relaxing": "Ga, P₂ at 1.3 Å, Ga₂ at 2.7 Å", "on_the_relaxed_bare_face": "each element's outermost atom lies at a depth of 0.0 Å for Ga, 0.2 Å for P and 3.1 Å for As", "hse06_gap_eV": 1.76, "r2scan_rvv10_gap_without_spin_orbit_coupling_eV": 1.45, "spin_orbit_coupling_included": true, "bare_ionisation_energy_eV": 5.09, "bare_electron_affinity_eV": 3.33}, "film": {"formula": "Sr3Ti2O7", "space_group": "I4/mmm", "lattice_lengths_A": [3.896, 3.896, 20.329], "face": "(001)", "cells_in_the_ending": 1, "outer_planes_before_relaxing": "SrO, TiO₂ at 2.0 Å", "on_the_relaxed_bare_face": "each element's outermost atom lies at a depth of 0.0 Å for O, 0.2 Å for Sr and 1.9 Å for Ti", "note": "The lattice lengths are the unstrained crystal's, and the bare levels the strained film's.", "hse06_gap_eV": 3.45, "r2scan_rvv10_gap_without_spin_orbit_coupling_eV": 2.35, "spin_orbit_coupling_included": true, "bare_ionisation_energy_eV": 4.78, "bare_electron_affinity_eV": 1.33}, "fit": "2 cells of Sr₃Ti₂O₇(001) on 2 of Ga₂AsP(001), with [110] along [110], in 30.6 Å² and 80 atoms; the film is strained by +0.4% and +0.4% in the plane and −0.1% along its normal", "values": {"valence_offset_eV": -2.67, "conduction_offset_eV": -0.98, "work_of_separation_J_per_m2": 1.17, "shortest_distance_across_A": 1.9, "interface_dipole_eV": -2.97, "alignment": "staggered (type II), with the lower conduction edge in Sr₃Ti₂O₇ and the higher valence edge in Ga₂AsP"}, "standard_errors": {"work_of_separation_J_per_m2": 0.03, "valence_offset_eV": 0.03, "conduction_offset_eV": 0.03, "interface_dipole_eV": 0.04}, "definitions": {"valence_offset_eV": "The film's valence edge less the substrate's.", "conduction_offset_eV": "The film's conduction edge less the substrate's.", "work_of_separation_J_per_m2": "The energy to part the interface into two relaxed slabs, with the film still strained.", "shortest_distance_across_A": "The shortest distance between an atom of the substrate and one of the film.", "interface_dipole_eV": "How far joining raises the film's levels against the substrate's, from where a common vacuum level puts them.", "standard_errors": "Rough allowances for tied endings, a field in a slab, charge in r²SCAN's bands or a semimetal's gap on the k-mesh. They aren't statistical, and leave out the method's own error."}, "search": ["the learned potential PET-MAD, with D3's dispersion, relaxed 32 placings of 2 pairs of endings in its first search and 32 more in its further one, and has a work of separation of 1.24 J/m² for the reported placing", "Ga₂AsP(001) is made neutral by a partly filled outer plane, and ends, before relaxing and in 2 cells of its face, in Ga, P₂ at 1.3 Å, Ga₂ at 2.7 Å", "Sr₃Ti₂O₇ ends, before relaxing and in one cell of its face, in SrO, TiO₂ at 2.0 Å", "Ga₂AsP's indices are on its ordered cell's axes, and its (001) is the (100) face of its parent zincblende"], "other_endings": null, "bonding": "shortest distance across 1.90 Å (O–Ga, the film's atom first); contacts within 1.17 times their covalent radii and 0.7 Å of both atoms' shortest: O–Ga 3.3 per nm² at 1.90 Å, Sr–P 6.5 per nm² at 3.23 Å", "structure": {"cell_A": [[3.912, 3.912, 0.0], [-3.912, 3.912, 0.0], [0.0, 0.0, 53.76]], "symbols": "Ga As As Ga Ga P P Ga Ga As As Ga Ga P P Ga Ga As As Ga Ga P P Ga Ga As As Ga Ga P P Ga O Sr Ti O O Sr O O O Ti Sr O O Sr Ti O O Sr O O O Ti Sr O O Sr Ti O O Sr O O O Ti Sr O O Sr Ti O O Sr O O O Ti Sr O", "substrate_atoms": 32, "positions_from_the_learned_potential_A": [[-1.96, 3.92, 6.68], [3.59, 3.92, 6.8], [0.32, 3.92, 6.8], [0.0, 5.87, 8.33], [-0.0, 1.96, 8.32], [-1.96, 5.86, 9.7], [-1.95, 1.96, 9.7], [1.96, 3.91, 11.03], [-1.96, 3.91, 11.03], [0.0, 0.0, 12.47], [0.0, 3.91, 12.47], [0.0, 5.87, 13.91], [0.0, 1.96, 13.91], [1.96, 1.96, 15.25], [1.96, 5.87, 15.25], [1.96, 3.91, 16.59], [-1.96, 3.91, 16.59], [0.0, 0.0, 18.03], [0.0, 3.91, 18.03], [0.0, 5.87, 19.47], [0.0, 1.96, 19.47], [1.96, 1.96, 20.81], [1.96, 5.87, 20.81], [1.97, 3.91, 22.16], [-1.97, 3.91, 22.16], [-0.0, 7.82, 23.6], [0.0, 3.91, 23.56], [0.02, 5.84, 25.02], [0.02, 1.98, 25.02], [-1.95, 5.68, 26.4], [-1.95, 2.13, 26.4], [2.12, 3.9, 27.1], [0.45, 5.86, 47.08], [2.42, 3.91, 46.87], [0.46, 5.86, 45.17], [-1.5, 5.86, 45.13], [-3.45, 3.9, 45.13], [2.42, 3.9, 43.15], [0.46, 5.86, 43.17], [-1.5, 1.95, 41.24], [0.46, 3.9, 41.23], [0.46, 5.86, 41.21], [2.41, 3.9, 39.44], [0.46, 5.86, 39.25], [2.41, 3.9, 36.96], [0.46, 5.86, 36.77], [2.41, 3.9, 35.01], [-3.45, 3.9, 34.98], [-1.5, 5.86, 34.98], [0.44, 5.86, 33.04], [2.45, 3.9, 33.02], [0.49, 3.88, 31.12], [-1.53, 1.92, 31.07], [2.37, 3.9, 31.14], [0.38, 5.86, 29.25], [2.39, 3.91, 28.97], [0.45, 1.95, 47.08], [-1.49, 3.91, 46.87], [0.46, 1.95, 45.17], [-1.5, 1.95, 45.13], [0.46, 3.9, 45.13], [-1.49, 3.9, 43.15], [0.46, 1.95, 43.17], [-1.5, 5.86, 41.24], [-3.46, 3.9, 41.23], [0.46, 1.95, 41.21], [-1.5, 3.9, 39.44], [0.46, 1.95, 39.25], [-1.5, 3.9, 36.96], [0.46, 1.95, 36.77], [-1.5, 3.9, 35.01], [0.46, 3.9, 34.98], [-1.5, 1.95, 34.98], [0.44, 1.94, 33.04], [-1.51, 3.91, 33.05], [-3.48, 3.92, 31.0], [-1.49, 5.88, 31.07], [-1.54, 3.9, 31.01], [0.38, 1.94, 29.24], [-1.35, 3.9, 29.22]], "relaxed_positions_A": [[-1.96, 3.92, 6.68], [3.59, 3.92, 6.8], [0.32, 3.92, 6.8], [0.0, 5.87, 8.33], [-0.0, 1.96, 8.32], [-1.96, 5.86, 9.7], [-1.95, 1.96, 9.7], [1.96, 3.91, 11.03], [-1.96, 3.91, 11.03], [0.0, 0.0, 12.47], [0.0, 3.91, 12.47], [0.0, 5.87, 13.91], [0.0, 1.96, 13.91], [1.96, 1.96, 15.25], [1.96, 5.87, 15.25], [1.96, 3.91, 16.59], [-1.96, 3.91, 16.59], [0.0, 0.0, 18.03], [0.0, 3.91, 18.03], [0.0, 5.87, 19.47], [0.0, 1.96, 19.47], [1.96, 1.96, 20.81], [1.96, 5.87, 20.81], [1.96, 3.91, 22.15], [-1.98, 3.91, 22.15], [-0.01, 7.82, 23.6], [-0.01, 3.91, 23.57], [0.01, 5.84, 25.02], [0.01, 1.98, 25.02], [-1.96, 5.68, 26.42], [-1.96, 2.14, 26.42], [2.13, 3.91, 27.11], [0.47, 5.86, 47.09], [2.44, 3.91, 46.89], [0.48, 5.86, 45.19], [-1.48, 5.86, 45.15], [-3.44, 3.9, 45.15], [2.44, 3.91, 43.17], [0.47, 5.86, 43.19], [-1.48, 1.95, 41.25], [0.47, 3.91, 41.25], [0.48, 5.86, 41.22], [2.43, 3.91, 39.46], [0.48, 5.86, 39.27], [2.43, 3.91, 36.98], [0.48, 5.86, 36.79], [2.43, 3.91, 35.03], [-3.44, 3.91, 35.0], [-1.48, 5.86, 35.0], [0.46, 5.86, 33.04], [2.47, 3.91, 33.04], [0.5, 3.89, 31.14], [-1.51, 1.93, 31.09], [2.38, 3.91, 31.14], [0.4, 5.87, 29.25], [2.4, 3.91, 28.99], [0.47, 1.95, 47.09], [-1.47, 3.91, 46.89], [0.48, 1.95, 45.19], [-1.48, 1.95, 45.15], [0.47, 3.9, 45.15], [-1.48, 3.91, 43.17], [0.47, 1.95, 43.19], [-1.48, 5.86, 41.25], [-3.44, 3.91, 41.25], [0.48, 1.95, 41.22], [-1.48, 3.91, 39.46], [0.48, 1.95, 39.27], [-1.48, 3.91, 36.98], [0.48, 1.95, 36.79], [-1.48, 3.91, 35.03], [0.48, 3.91, 35.0], [-1.48, 1.95, 35.0], [0.46, 1.95, 33.04], [-1.49, 3.91, 33.08], [-3.46, 3.92, 31.02], [-1.48, 5.88, 31.1], [-1.52, 3.91, 31.03], [0.39, 1.94, 29.25], [-1.33, 3.91, 29.24]], "largest_force_eV_per_A": 0.05}, "notes_on_the_results": {"warnings": ["Ga₂AsP's bare levels, and so the dipole, are those of its partly filled plane, and may be far from a real surface's. So may the line-up, where the crystals hardly bond.", "Another arrangement ties with the reported one, so its values could have come first."], "why_null": "Values of other_endings that aren't known to be sound are left out."}, "run_times": ["structure search with the learned potential PET-MAD and D3 (80 atoms): 227 s on 16 vCPUs (AMD EPYC).", "r²SCAN+rVV10 potentials and edges of a bulk crystal in our DFT code, 2 runs (4 to 12 atoms): 7 to 9 s each on 16 vCPUs (AMD EPYC, Intel Xeon).", "HSE06 band edges of a bulk crystal in our DFT code, 2 runs (4 to 12 atoms): 6 to 14 s each on 16 vCPUs (AMD EPYC).", "r²SCAN+rVV10 relaxation of a slab in our DFT code, 5 runs (32 to 80 atoms): 29 to 340 s each on 16 vCPUs (AMD EPYC, Intel Xeon).", "r²SCAN+rVV10 single point of a slab in our DFT code, 5 runs (32 to 80 atoms): 16 to 105 s each on 16 vCPUs (AMD EPYC, Intel Xeon).", "structure search with the learned potential PET-MAD and D3 (80 atoms): 193 s on 16 vCPUs (Intel Xeon).", "r²SCAN+rVV10 single point of a slab in our DFT code, 6 runs (32 to 80 atoms): 25 to 141 s each on 8 vCPUs (AMD EPYC, Intel Xeon).", "potentials and band edges of a bulk crystal in our DFT code, in r²SCAN+rVV10, 2 runs (4 to 12 atoms): 4 s each on 16 vCPUs (AMD EPYC).", "r²SCAN+rVV10 relaxation of a slab in our DFT code, 2 runs (80 atoms): 127 to 266 s each on 16 vCPUs (AMD EPYC).", "r²SCAN+rVV10 single point of a slab in our DFT code (80 atoms): 62 s on 16 vCPUs (AMD EPYC).", "r²SCAN+rVV10 relaxation of a slab in our DFT code, 2 runs (32 atoms): 48 to 67 s each on 8 vCPUs (AMD EPYC).", "energies of bare slabs, with their faces cut and relaxed, in the learned potential PET-MAD with D3, 2 runs (32 atoms): 23 s each on 4 vCPUs (AMD EPYC).", "HSE06 band edges of Ga₂AsP, at listed points and over the zone, in our DFT code (4 atoms): 11 s on 16 vCPUs (Intel Xeon).", "HSE06 band edges of Sr₃Ti₂O₇, at listed points and over the zone, in our DFT code (12 atoms): 17 s on 16 vCPUs (AMD EPYC)."]}